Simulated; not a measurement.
{"what": "One He atom of 25 eV hits Si(100)-(2×1), with one Br on each dimer atom, along the normal, as an ion from a plasma would", "aimed_at": "a point 0.1 Å from the highest Si atom", "series": "Other records change one of the energy, the projectile, the angle, the aim and the surface.", "method": "Born–Oppenheimer dynamics on r²SCAN forces from plane-wave PAW DFT in VASP, at a cutoff of 400 eV, with the PAW files Si_GW, H_GW, Br_GW and He_GW, the Γ point, Gaussian smearing of 0.08 eV and no dipole correction. Our script moved the atoms by velocity Verlet, with a varying time step. The slab was relaxed in r²SCAN, to forces of 0.04 eV/Å, and starts at rest, with no thermal or zero-point motion. The He arrives as a neutral atom with 25 eV far from the surface, and stands for an ion that has been neutralised on its way in. The atoms at the slab's back are on weak springs, with friction and a mass of at least 16 daltons, so that they take up the shock as a deep solid would. Atoms over 6.1 Å to the side of the first contact have a weaker friction, which takes up what would have spread sideways, unless the projectile has touched them or they're off their sites. Spin-polarised states are tried as atoms come loose. They're also tried every 70 steps while a bond is broken. If a trial's state is lower, and the atom or group that gains the moment is loose, that gets the difference back as motion, having been pulled back by too high a state. Otherwise the difference is lost. Whatever comes clear of the slab is taken out of the cell, and its energy is corrected for the rest of its way by calculating it and the slab apart. The run ends 60 fs after the last atom had 1 eV or was on its way out, or at a limit of time or steps. It goes on for up to 510 fs after the hardest collision while a halogen, or a projectile heavier than He, is driven in and most of the energy is potential, since it may then rebound. If a bond has changed, an atom other than H is over 2 Å from its place, or the slab has gained or lost an atom, it's then relaxed with its back held, which is a sudden quench.", "surface": "The slab was cut from the bulk crystal, with 7 atomic layers and an H-capped back. The lowest 2 layers and their H are held. For this impact it was repeated sideways, to 2 times the area and thickened by 2.7 Å of its crystal. The cell is Si₁₄₄Br₁₆H₃₂, over 236 Å², and 13.7 Å thick. Here only 64 atoms count as its back, and the rest are free.", "known_errors": "This is one trajectory, and no yield or mean. The first collision changes smoothly with the aim and the energy, but what leaves and what damage stays can change wholly with a shift of a few tenths of an Å, as a real surface's vibrations would bring. The surface is undamaged, where one under a plasma is soon disordered. The electrons stay in their ground state, so an ion's neutralisation energy and any heating of the electrons are left out. Along the part of its path that lies no more than 1 Å outside the slab, Lindhard and Scharff's formula puts the projectile's loss to them at 4.0 eV (16% of its energy), which is only a rough guide for so slow an atom. The usual cells' sizes and frictions were tested with the learned potential NEP89 and a ZBL repulsion, on 780 impacts of Ar at 25 to 75 eV on 13 surfaces, against cells of about 800 to 1,500 atoms, which for the amorphous ones were wider but no deeper. The projectile's fate was the same in 97%, and the energy that it kept differed by a mean 0.4% of the impact's. Where either cell lost an atom off its top, both lost as many in about 70%. The counts of broken bonds differed by 28% of their mean. This sort of impact hasn't been checked against measurements.", "depths": "Depths count down from the host's top, which is the highest atom of its own elements in the slab at rest, outside any loose molecule, and are negative above that. Bonds are judged by distance.", "first_atoms_near_the_line_of_flight_in_r²SCAN": [{"atom": "Br", "depth_Å": -2.1, "off_the_line_by_Å": 0.77, "bonded_to": "1 Si", "its_shortest_bond_Å": 2.22, "Bader_charge_e": -0.65}, {"atom": "Si", "depth_Å": 0.01, "off_the_line_by_Å": 0.1, "bonded_to": "3 Si and 1 Br", "its_shortest_bond_Å": 2.22, "Bader_charge_e": 0.57}, {"atom": "Si", "depth_Å": 1.21, "off_the_line_by_Å": 1.95, "bonded_to": "4 Si", "its_shortest_bond_Å": 2.35}, {"atom": "Si", "depth_Å": 4.02, "off_the_line_by_Å": 1.17, "bonded_to": "4 Si", "its_shortest_bond_Å": 2.33}], "outcome_in_r²SCAN": "The He goes right through the slab, and keeps 16.89 eV (67.6% of its energy). Nothing else leaves within 166 fs. The impact reaches the slab's back, so the slab wasn't relaxed.", "the_trajectory_in_r²SCAN": {"fs": 166, "steps": 242, "its_closest_approaches_Å": {"Br": 1.14, "H": 1.32, "Si": 1.08}, "what_came_clear": [{"what": "He", "through": "the back", "clear_after_fs": 104, "kinetic_energy_far_away_eV": 16.89, "degrees_from_the_normal": 37, "turned_by_degrees": 37, "cost_of_the_rest_of_its_way_when_taken_out_eV": 0.0}], "greatest_kinetic_energy_of_one_of_the_slab's_atoms_eV": {"Si": {"in_the_trajectory": 1.48, "from_a_head-on_collision_of_two_free_atoms": 10.92}, "Br": {"in_the_trajectory": 1.68, "from_a_head-on_collision_of_two_free_atoms": 4.54}}, "where_the_energy_is_at_the_end_eV": {"the_motion_of_all_that_left": 16.89, "the_motion_of_all_that_stayed": 2.65, "potential_energy": 4.54, "taken_up_by_friction": 0.73, "lost_by_the_total's_error": 0.19}, "some_steps": {"columns": ["fs", "the projectile's depth, Å", "its kinetic energy, eV", "its nearest atom, Å", "the slab's kinetic energy, eV", "the potential energy, eV"], "rows": [[0.4, -5.07, 24.98, "Br 3.07", 0.0, 0.02], [2.2, -4.42, 24.81, "Br 2.45", 0.0, 0.19], [4.1, -3.77, 23.39, "Br 1.85", 0.0, 1.59], [6.2, -3.13, 16.35, "Br 1.32", 0.06, 8.58], [7.7, -2.77, 10.5, "Br 1.14", 0.32, 14.27], [8.8, -2.58, 11.84, "Br 1.20", 0.72, 12.47], [11.2, -2.28, 20.06, "Br 1.73", 1.37, 3.5], [13.3, -2.05, 18.89, "Br 1.63", 1.5, 4.53], [35.7, 1.44, 16.05, "Si 1.63", 4.49, 4.33], [57.4, 5.42, 16.64, "Si 2.12", 3.64, 4.49], [82.3, 9.89, 15.57, "H 1.92", 3.7, 5.41], [103.3, 14.65, 16.88, "H 3.02", 3.45, 4.2], [144.7, null, null, null, 3.17, 4.16]]}}, "the_hardest_collision": {"about": "The step with the greatest force on the projectile, before anything had left. Its potential energy counts from the slab at rest and the projectile far away, and is a single point in each method on r²SCAN's structures. ", "fs": 7.7, "depth_Å": -2.77, "nearest_atom": "Br", "distance_Å": 1.14, "r²SCAN_force_eV_per_Å": 35.1, "the_projectile's_kinetic_energy_eV": 10.5, "potential_energy_eV": {"r²SCAN": 14.27, "r²SCAN+rVV10": 14.21, "PBEsol": 13.58, "RPBE": 14.25}, "the_methods'_spread": "0.69 eV, which is 3% of the impact's energy"}, "starting_structure": {"about": "36 atoms at and beneath the first contact, relaxed in r²SCAN. All places are in Cartesian Å, with x and y from the aim, and z from the host's top. The line of flight crosses x = y = 0 at z = -0.01.", "cell": [[10.872, 10.872, 0.0], [-10.872, 10.872, 0.0], [0.0, 0.0, 27.7]], "r²SCAN_gap_on_these_k-points_eV": 1.2, "atoms": ["Br -0.61 0.48 2.10", "Br 2.13 -2.26 2.10", "Br 2.12 3.19 2.10", "Br -3.32 -2.24 2.10", "Br -3.31 3.18 2.10", "Br 4.85 0.46 2.10", "Br -0.59 -4.98 2.10", "Si -0.09 -0.03 -0.01", "Si 1.61 -1.74 0.00", "Si 2.62 2.68 -0.01", "Si -2.81 -2.75 -0.01", "Si 4.33 0.98 0.00", "Si -1.10 -4.46 0.00", "Si -3.82 3.69 0.00", "Si 3.41 -0.82 -1.20", "Si 0.69 -3.54 -1.20", "Si -2.02 4.61 -1.20", "Si -4.74 1.90 -1.20", "Si 0.83 1.76 -1.21", "Si -1.89 -0.96 -1.21", "Si 3.55 4.48 -1.21", "Si -4.61 -3.67 -1.21", "Si -0.60 3.19 -2.45", "Si -3.32 0.47 -2.45", "Si 4.84 -2.25 -2.45", "Si 2.12 -4.96 -2.45", "Si 2.12 0.47 -2.69", "Si -0.59 -2.25 -2.69", "Si -1.96 1.83 -3.84", "Si 0.76 4.55 -3.84", "Si -4.67 -0.89 -3.84", "Si 3.48 1.83 -4.02", "Si -1.95 -3.61 -4.02", "Si 0.76 -0.89 -4.02", "Si -0.62 0.49 -5.29", "Si 2.15 -2.28 -5.29"]}, "run_times": ["r²SCAN relaxation in VASP (192 atoms): 1,240 s on 32 vCPUs (AMD EPYC).", "single points of a free atom or molecule in VASP, in several spin states (r²SCAN) (1 atoms): 33 s on 16 vCPUs (AMD EPYC).", "a leg of a r²SCAN trajectory in VASP, 4 runs (193 atoms): 2,976 to 7,367 s each on 32 vCPUs (AMD EPYC, Intel Xeon).", "single points in VASP (r²SCAN, r²SCAN+rVV10, PBEsol, RPBE), 2 runs (192 to 193 atoms): 563 to 1,151 s each on 32 vCPUs (AMD EPYC).", "single points of a free atom or molecule in VASP, in several spin states (r²SCAN, r²SCAN+rVV10, PBEsol, RPBE) (1 atoms): 79 s on 16 vCPUs (AMD EPYC).", "r²SCAN single point in VASP, with Bader's charges by critic2 (192 atoms): 284 s on 32 vCPUs (AMD EPYC)."]}